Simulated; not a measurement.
{"formula": "Sr3Zn2Sn3", "space_group": "Cmcm", "property": "Bader charges", "method": {"name": "r²SCAN, with Bader's analysis of the density", "program": "our DFT code", "known_error": "In our tests on over 100 crystals, our DFT code's and VASP's mean charges of an element differed by 0.01 e in the median, and by about 0.3 e at most, in perchlorates, where our DFT code's match a calculation with all the electrons."}, "notes": ["Sites are numbered by element in the order of the structure's list, and are given only where an element's atoms differ by 0.05 e or more.", "A Bader charge is not an oxidation state: in a salt it's usually smaller, and in an alloy it also counts how the atoms share the space.", "Our own script averages the atoms' charges, and gives any maximum of the density on a bond between two like atoms of a non-metal or metalloid to those atoms.", "Electrons between the atoms, as in an electride, count as an atom's unless the density has a maximum there.", "The values leave out spin–orbit coupling."], "values": {"mean_charges_e": {"Sr": 1.33, "Zn": -0.29, "Sn": -1.14}, "charges_of_unlike_sites_e": {"Sn1": -1.59, "Sn2": -0.91}, "mean_basin_volumes_Å3": {"Sr": 21.4, "Zn": 22.8, "Sn": 39.1}}, "structure": {"cell": {"a": 4.926, "b": 11.524, "c": 16.013}, "sites": [["Sr", "4c", 0, 0.1284, 0.25], ["Sr", "8f", 0, 0.4074, 0.109], ["Zn", "8f", 0, 0.2891, 0.5962], ["Sn", "4c", 0, 0.8265, 0.25], ["Sn", "8f", 0, 0.1192, 0.0356]], "relaxed_in": "r²SCAN", "starting_structure": "a guess, made by putting other elements into a known structure and scaling its cell"}, "ground_state": {"method": "r²SCAN", "program": "our DFT code", "energy_above_hull_meV_per_atom": 49, "magnetic_order": "none"}, "run_times": {"this_property": ["Our DFT code, r²SCAN single point with Bader charges (16 atoms, 240 k-points): 30 s on 16 vCPUs (Intel Xeon)."]}}